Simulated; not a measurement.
{"material": "I4₁md NbP(101) on P3₁21 BaZnO₂(10-10)", "family": "metals on semiconductors and insulators", "design": {"substrate": "BaZnO2", "film": "NbP", "fit": 1}, "method": "One abrupt interface between two stoichiometric slabs in vacuum, at 0 K, with the film strained to the substrate. Each crystal was relaxed beforehand in r²SCAN+rVV10 in VASP. The learned potential PET-MAD ranked its faces and endings, and with D3 chose the arrangement, and but for a ferromagnet set the film's thinning and inner displacements and each slab's far face, which DFT holds as they are. r²SCAN+rVV10 in our DFT code (PAW, 480 eV, dipole correction) relaxed up to 6 Å on each side of the interface, and the same atoms of each slab alone, for up to three pairs of endings. The values are those of the pair with the highest work of separation less what its two cuts cost in the potential. Band edges are those of the unstrained bulk crystals in HSE06, plus any spin–orbit shift from r²SCAN in VASP, lined up by the atoms' potentials in each slab's middle, and followed to the interface along any field there.", "check_against_measurements": {"summary": "The barriers were compared with published measurements on 249 pairs, whatever face was measured and with a pair's two barriers related by its measured gap, and were 0.45 eV off for electrons and 0.53 for holes (root mean square), with the largest misses on wide gaps. Their differences between two substrates under one metal beat predicting none, though for electrons only narrowly without the gaps of over 5 eV, but those between two metals on one substrate didn't: they were 0.44 eV off against 0.38, though 70% of those measured at 0.2 eV or more had the right sign. The works were compared with those of 62 pairs, mostly from liquid drops on ceramics or glass and then raised by 28% (the median by which the solid metals' calculated surface energies exceed their liquids' measured surface tensions), and were 0.76 J/m² too high on average, most of all on nitrides, SiC and diamond, and their differences were worse than predicting none (1.04 against 0.54 J/m²). The dipole is unchecked. Where two metals' barriers were calculated to differ by 0.65 eV or more, the measured difference was typically a third of that, so a ranking of metals is the calculation's, and may not hold in real contacts. The 25 electron barriers that were calculated at 0.6 eV or less, with 1.5 eV or more for holes, were 0.5 eV too low on average. About a fifth of the library was added after this comparison: most of its magnets, ordered alloys and semimetals, every crystal of over 24 atoms, and those with Pr, Nd or a noble gas. Eleven electron barriers with those metals, seven of them Cr's, were then 0.77 eV off, or 0.43 without Cr on BN, which was 2.2 eV too low. Three more were stopped unfinished.", "properties": {"electron barrier": {"bar": "missed, with an error in a change of substrate of 0.63 eV, against a bar of 0.40 and 1.31 for predicting no change", "least_change_taken_as_resolved": "0.65 eV"}, "hole barrier": {"bar": "missed, with an error in a change of substrate of 0.80 eV, against a bar of 0.40 and 1.71 for predicting no change", "least_change_taken_as_resolved": "0.8 eV"}}, "failed": {"a barrier's change between two metals on one substrate": "an error of 0.44 eV, against a bar of 0.40 and 0.38 for predicting no change", "work of separation": "an error in a change of 1.04 J/m², against a bar of 0.45 and 0.54 for predicting no change"}}, "warnings": ["Nothing tests whether the two crystals would react, or whether this interface could be grown. Other faces, endings or oxygen contents can give very different values."], "caution": "Some of these results are doubtful; see the notes after them.", "substrate": {"formula": "BaZnO2", "space_group": "P3_121", "lattice_lengths_A": [5.863, 5.863, 6.701], "face": "(10-10)", "cells_in_the_ending": 1, "outer_planes_before_relaxing": "O, BaZn at 0.6 Å, O at 1.3 Å, BaO at 2.3 Å", "hse06_gap_eV": 3.98, "spin_orbit_coupling_included": true, "bare_ionisation_energy_eV": 5.36, "bare_electron_affinity_eV": 1.38}, "film": {"formula": "NbP", "space_group": "I4_1md", "lattice_lengths_A": [3.334, 3.334, 11.399], "face": "(101)", "cells_in_the_ending": 1, "outer_planes_before_relaxing": "P, Nb at 0.5 Å, Nb at 1.3 Å, P at 2.4 Å", "bare_work_function_eV": 4.5}, "fit": "4 cells of NbP(101) on 2 of BaZnO₂(10-10), with [010] along [0001], in 78.6 Å² and 160 atoms; the film is strained by +0.5% and −1.3% in the plane and +0.3% along its normal", "values": {"electron_barrier_eV": 0.49, "hole_barrier_eV": 3.49, "work_of_separation_J_per_m2": 2.03, "shortest_distance_across_A": 1.94, "interface_dipole_eV": 2.62}, "standard_errors": {}, "definitions": {"electron_barrier_eV": "The substrate's conduction edge less the Fermi level.", "hole_barrier_eV": "The Fermi level less the substrate's valence edge.", "work_of_separation_J_per_m2": "The energy to part the interface into two relaxed slabs, with the film still strained.", "shortest_distance_across_A": "The shortest distance between an atom of the substrate and one of the film.", "interface_dipole_eV": "How far joining raises the film's levels against the substrate's, from where a common vacuum level puts them."}, "search": ["the learned potential PET-MAD, with D3's dispersion, relaxed 96 placings of 6 pairs of endings, and has a work of separation of 2.33 J/m² for this one", "BaZnO₂ ends, before relaxing and in one cell of its face, in O, BaZn at 0.6 Å, O at 1.3 Å, BaO at 2.3 Å", "NbP ends, before relaxing and in one cell of its face, in P, Nb at 0.5 Å, Nb at 1.3 Å, P at 2.4 Å"], "other_endings": ["in the same DFT with BaZnO₂ ending in ZnO, ZnO at 0.8 Å, BaO at 1.3 Å, O at 2.3 Å, which ranks 0.16 J/m² behind: electron barrier 1.30 eV, hole barrier 2.68 eV, dipole +0.94 eV and work of separation 1.84 J/m²", "in the same DFT with NbP ending in P, P at 0.8 Å, Nb at 1.3 Å, Nb at 2.1 Å, which ranks 0.46 J/m² behind: electron barrier 1.85 eV, hole barrier 2.13 eV, dipole +2.30 eV and work of separation 1.77 J/m²"], "bonding": "shortest distance across 1.94 Å (Nb–O, the film's atom first); contacts within 1.17 times their covalent radii and 0.7 Å of both atoms' shortest: Nb–O 7.6 per nm² at 1.94–2.27 Å, P–Zn 1.3 per nm² at 2.44 Å, Nb–Zn 2.5 per nm² at 2.77–2.81 Å, P–Ba 3.8 per nm² at 2.99–3.16 Å, Nb–Ba 1.3 per nm² at 3.48 Å", "structure": {"cell_A": [[0.0, 6.701, 0.0], [-11.726, 0.0, 0.0], [0.0, 0.0, 46.08]], "symbols": "O Ba Zn O O Zn Ba O O Ba Zn O O Ba Zn O O Zn Ba O O Ba Zn O O Ba Zn O O Zn Ba O O Ba Zn O O Ba Zn O O Zn Ba O O Ba Zn O O Ba Zn O O Zn Ba O O Ba Zn O O Ba Zn O O Zn Ba O O Ba Zn O O Ba Zn O O Zn Ba O O Ba Zn O O Ba Zn O O Zn Ba O O Ba Zn O P Nb Nb P P Nb Nb P P Nb Nb P P Nb Nb P P Nb Nb P P Nb Nb P P Nb Nb P P Nb Nb P P Nb Nb P P Nb Nb P P Nb Nb P P Nb Nb P P Nb Nb P P Nb Nb P P Nb Nb P P Nb Nb P", "substrate_atoms": 96, "positions_from_the_learned_potential_A": [[-1.63, 4.74, 6.9], [-5.0, 4.15, 6.86], [-4.77, 1.0, 7.83], [-0.45, 1.94, 7.56], [-3.45, 2.29, 8.32], [-1.8, 3.29, 8.13], [-1.9, 6.57, 8.53], [-4.56, 6.04, 8.64], [-0.91, 4.14, 9.78], [-5.02, 2.34, 10.47], [-5.42, 5.52, 10.33], [-0.73, 0.28, 11.02], [-4.54, 4.75, 11.88], [-1.92, 4.47, 12.12], [-1.72, 1.12, 12.47], [-3.44, 1.96, 12.51], [-0.51, 2.51, 13.29], [-4.65, 3.35, 13.33], [-4.85, 0.0, 13.68], [-1.6, 6.42, 13.93], [-3.75, 4.19, 14.81], [-2.03, 2.23, 15.44], [-2.43, 5.58, 15.44], [-3.75, 0.28, 16.07], [-1.6, 4.75, 16.95], [-4.85, 4.47, 17.2], [-4.65, 1.12, 17.54], [-0.51, 1.96, 17.58], [-3.44, 2.51, 18.37], [-1.72, 3.35, 18.41], [-1.92, 0.0, 18.76], [-4.54, 6.42, 19.0], [-0.82, 4.19, 19.88], [-4.96, 2.23, 20.52], [-5.36, 5.58, 20.52], [-0.9, 0.27, 21.13], [-4.6, 4.99, 22.2], [-1.96, 4.64, 22.07], [-1.76, 1.17, 22.63], [-3.37, 2.24, 22.7], [-0.47, 2.57, 23.1], [-4.74, 3.43, 23.3], [-4.87, 0.17, 24.1], [-1.75, 6.47, 24.05], [-3.69, 5.11, 25.76], [-1.84, 3.34, 25.18], [-2.13, 6.64, 25.95], [-3.59, 1.63, 25.84], [-7.5, 4.74, 6.9], [-10.86, 4.15, 6.86], [-10.63, 1.0, 7.83], [-6.31, 1.94, 7.56], [-9.31, 2.29, 8.32], [-7.67, 3.29, 8.13], [-7.77, 6.57, 8.53], [-10.42, 6.04, 8.64], [-6.78, 4.14, 9.78], [-10.88, 2.34, 10.47], [-11.28, 5.52, 10.33], [-6.6, 0.28, 11.02], [-10.4, 4.75, 11.88], [-7.78, 4.47, 12.12], [-7.58, 1.12, 12.47], [-9.3, 1.96, 12.51], [-6.37, 2.51, 13.29], [-10.51, 3.35, 13.33], [-10.71, 0.0, 13.68], [-7.47, 6.42, 13.93], [-9.61, 4.19, 14.81], [-7.89, 2.23, 15.44], [-8.29, 5.58, 15.44], [-9.61, 0.28, 16.07], [-7.47, 4.75, 16.95], [-10.71, 4.47, 17.2], [-10.51, 1.12, 17.54], [-6.37, 1.96, 17.58], [-9.3, 2.51, 18.37], [-7.58, 3.35, 18.41], [-7.78, 0.0, 18.76], [-10.4, 6.42, 19.0], [-6.68, 4.19, 19.88], [-10.82, 2.23, 20.52], [-11.22, 5.58, 20.52], [-6.77, 0.21, 21.14], [-10.47, 5.0, 22.23], [-7.86, 4.6, 22.13], [-7.7, 1.1, 22.53], [-9.26, 2.2, 22.7], [-6.32, 2.47, 23.06], [-10.59, 3.5, 23.52], [-10.8, 0.2, 24.11], [-7.88, 6.51, 24.12], [-10.21, 3.54, 25.44], [-7.81, 2.7, 25.11], [-8.08, 6.05, 26.0], [-8.97, 1.57, 26.93], [-6.59, 3.42, 39.22], [-10.38, 5.1, 38.01], [-7.1, 5.1, 37.37], [-8.95, 3.42, 36.84], [-5.8, 3.42, 35.98], [-9.36, 5.1, 34.93], [-6.21, 5.1, 34.13], [-8.02, 3.42, 33.59], [-4.86, 3.42, 32.8], [-8.44, 5.09, 31.71], [-5.28, 5.1, 30.93], [-7.08, 3.42, 30.38], [-9.79, 5.03, 29.53], [-7.49, 5.09, 28.52], [-10.23, 3.37, 27.47], [-6.01, 3.43, 27.38], [-0.73, 5.1, 39.22], [-4.52, 0.07, 38.01], [-1.24, 0.07, 37.37], [-3.09, 5.1, 36.84], [-11.66, 5.1, 35.98], [-3.5, 0.07, 34.93], [-0.35, 0.07, 34.13], [-2.15, 5.1, 33.59], [-10.72, 5.1, 32.8], [-2.58, 0.07, 31.74], [-11.11, 0.06, 30.92], [-1.21, 5.1, 30.45], [-3.94, 0.07, 29.59], [-1.62, 0.06, 28.66], [-4.21, 5.11, 27.61], [-0.29, 5.22, 27.21], [-6.59, 0.07, 39.22], [-10.38, 1.75, 38.01], [-7.1, 1.75, 37.37], [-8.95, 0.07, 36.84], [-5.8, 0.07, 35.98], [-9.36, 1.75, 34.93], [-6.21, 1.75, 34.13], [-8.02, 0.07, 33.59], [-4.86, 0.07, 32.8], [-8.43, 1.75, 31.73], [-5.26, 1.75, 30.94], [-7.09, 0.07, 30.38], [-9.81, 1.81, 29.63], [-7.53, 1.75, 28.56], [-10.17, 0.14, 27.85], [-6.1, 0.08, 27.24], [-0.73, 1.75, 39.22], [-4.52, 3.42, 38.01], [-1.24, 3.42, 37.37], [-3.09, 1.75, 36.84], [-11.66, 1.75, 35.98], [-3.5, 3.42, 34.93], [-0.35, 3.42, 34.13], [-2.15, 1.75, 33.59], [-10.72, 1.75, 32.8], [-2.57, 3.42, 31.74], [-11.14, 3.44, 30.95], [-1.21, 1.75, 30.44], [-3.89, 3.43, 29.58], [-1.56, 3.45, 28.63], [-4.22, 1.72, 27.63], [-0.36, 1.66, 27.25]], "relaxed_positions_A": [[-1.63, 4.74, 6.9], [-5.0, 4.15, 6.86], [-4.77, 1.0, 7.83], [-0.45, 1.94, 7.56], [-3.45, 2.29, 8.32], [-1.8, 3.29, 8.13], [-1.9, 6.57, 8.53], [-4.56, 6.04, 8.64], [-0.91, 4.14, 9.78], [-5.02, 2.34, 10.47], [-5.42, 5.52, 10.33], [-0.73, 0.28, 11.02], [-4.54, 4.75, 11.88], [-1.92, 4.47, 12.12], [-1.72, 1.12, 12.47], [-3.44, 1.96, 12.51], [-0.51, 2.51, 13.29], [-4.65, 3.35, 13.33], [-4.85, 0.0, 13.68], [-1.6, 6.42, 13.93], [-3.75, 4.19, 14.81], [-2.03, 2.23, 15.44], [-2.43, 5.58, 15.44], [-3.75, 0.28, 16.07], [-1.6, 4.75, 16.95], [-4.85, 4.47, 17.2], [-4.65, 1.12, 17.54], [-0.51, 1.96, 17.58], [-3.44, 2.51, 18.37], [-1.72, 3.35, 18.41], [-1.92, 0.0, 18.76], [-4.54, 6.42, 19.0], [-0.82, 4.19, 19.88], [-4.96, 2.23, 20.52], [-5.36, 5.58, 20.52], [-0.91, 0.28, 21.08], [-4.57, 4.99, 22.17], [-1.95, 4.66, 22.1], [-1.75, 1.17, 22.63], [-3.38, 2.23, 22.63], [-0.46, 2.6, 23.02], [-4.7, 3.45, 23.32], [-4.9, 0.17, 24.1], [-1.69, 6.48, 24.05], [-3.74, 5.05, 25.66], [-1.84, 3.32, 25.15], [-2.2, 6.63, 25.94], [-3.59, 1.59, 25.77], [-7.5, 4.74, 6.9], [-10.86, 4.15, 6.86], [-10.63, 1.0, 7.83], [-6.31, 1.94, 7.56], [-9.31, 2.29, 8.32], [-7.67, 3.29, 8.13], [-7.77, 6.57, 8.53], [-10.42, 6.04, 8.64], [-6.78, 4.14, 9.78], [-10.88, 2.34, 10.47], [-11.28, 5.52, 10.33], [-6.6, 0.28, 11.02], [-10.4, 4.75, 11.88], [-7.78, 4.47, 12.12], [-7.58, 1.12, 12.47], [-9.3, 1.96, 12.51], [-6.37, 2.51, 13.29], [-10.51, 3.35, 13.33], [-10.71, 0.0, 13.68], [-7.47, 6.42, 13.93], [-9.61, 4.19, 14.81], [-7.89, 2.23, 15.44], [-8.29, 5.58, 15.44], [-9.61, 0.28, 16.07], [-7.47, 4.75, 16.95], [-10.71, 4.47, 17.2], [-10.51, 1.12, 17.54], [-6.37, 1.96, 17.58], [-9.3, 2.51, 18.37], [-7.58, 3.35, 18.41], [-7.78, 0.0, 18.76], [-10.4, 6.42, 19.0], [-6.68, 4.19, 19.88], [-10.82, 2.23, 20.52], [-11.22, 5.58, 20.52], [-6.76, 0.25, 21.1], [-10.46, 5.02, 22.22], [-7.86, 4.63, 22.15], [-7.67, 1.14, 22.52], [-9.25, 2.23, 22.62], [-6.32, 2.55, 23.05], [-10.58, 3.51, 23.52], [-10.78, 0.28, 24.11], [-7.86, 6.56, 24.1], [-10.25, 3.39, 25.41], [-7.82, 2.74, 25.12], [-8.03, 6.09, 26.0], [-8.93, 1.48, 26.9], [-6.53, 3.37, 39.23], [-10.32, 5.04, 38.02], [-7.05, 5.04, 37.37], [-8.9, 3.36, 36.85], [-5.75, 3.36, 35.99], [-9.31, 5.04, 34.94], [-6.16, 5.04, 34.14], [-7.96, 3.36, 33.6], [-4.8, 3.36, 32.81], [-8.39, 5.04, 31.71], [-5.21, 5.05, 30.93], [-7.02, 3.36, 30.39], [-9.75, 4.97, 29.51], [-7.43, 5.05, 28.54], [-10.21, 3.24, 27.53], [-6.0, 3.37, 27.4], [-0.67, 5.04, 39.23], [-4.46, 0.01, 38.02], [-1.18, 0.02, 37.37], [-3.03, 5.04, 36.85], [-11.61, 5.04, 35.99], [-3.45, 0.01, 34.94], [-0.3, 0.01, 34.14], [-2.1, 5.04, 33.6], [-10.67, 5.04, 32.81], [-2.53, 0.01, 31.74], [-11.06, -0.0, 30.93], [-1.16, 5.04, 30.47], [-3.9, 0.02, 29.55], [-1.59, -0.03, 28.65], [-4.16, 5.04, 27.58], [-0.23, 5.13, 27.19], [-6.53, 0.01, 39.23], [-10.32, 1.69, 38.02], [-7.05, 1.69, 37.37], [-8.9, 0.01, 36.85], [-5.75, 0.01, 35.99], [-9.31, 1.69, 34.94], [-6.16, 1.69, 34.14], [-7.96, 0.01, 33.6], [-4.8, 0.01, 32.81], [-8.38, 1.69, 31.73], [-5.21, 1.69, 30.94], [-7.03, 0.02, 30.39], [-9.77, 1.75, 29.61], [-7.51, 1.68, 28.56], [-10.16, 0.07, 27.83], [-6.04, 0.04, 27.25], [-0.67, 1.69, 39.23], [-4.46, 3.36, 38.02], [-1.18, 3.37, 37.37], [-3.03, 1.69, 36.85], [-11.61, 1.69, 35.99], [-3.45, 3.36, 34.94], [-0.3, 3.37, 34.14], [-2.1, 1.69, 33.6], [-10.67, 1.69, 32.81], [-2.53, 3.36, 31.74], [-11.09, 3.37, 30.95], [-1.17, 1.69, 30.45], [-3.84, 3.38, 29.56], [-1.52, 3.38, 28.62], [-4.18, 1.71, 27.62], [-0.4, 1.59, 27.24]], "largest_force_eV_per_A": 0.069}, "notes_on_the_results": {"known_limit": "The crystals have begun to react or mix, which the values include, where atoms have lost at least half of their shortest bonds to their own crystal and are bonded to the other: 2 O of BaZnO₂ (from Zn to Nb). Against measurements of liquid metals on crystals with a gap, this method's works of separation did worse than predicting no change. They are those of ideal, clean faces, and can be many times the measured ones, above all on diamond, SiC and nitrides. Where a line on other endings gives only their values, their warnings weren't printed. Such an ending may have a field, charge in its bands, next to no gap or rearranged atoms, as about half of those in a test of junctions did.", "warnings": ["The interface has rearranged, moving an atom of O in BaZnO₂ by 1.5 Å. The work includes that, and another search could end elsewhere."]}, "run_times": ["structure search with the learned potential PET-MAD and D3 (160 atoms): 805 s on 16 vCPUs (AMD EPYC).", "r²SCAN+rVV10 potentials and edges of a bulk crystal in our DFT code (12 atoms): 10 s on 16 vCPUs (Intel Xeon).", "HSE06 band edges of a bulk crystal in our DFT code (12 atoms): 13 s on 16 vCPUs (AMD EPYC).", "r²SCAN+rVV10 relaxation of a slab in our DFT code, 7 runs (64 to 160 atoms): 58 to 1,008 s each on 16 vCPUs (AMD EPYC, Intel Xeon).", "r²SCAN+rVV10 single point of a slab in our DFT code, 3 runs (160 atoms): 290 to 820 s each on 60 vCPUs (AMD EPYC).", "r²SCAN+rVV10 single point of a slab in our DFT code, 4 runs (64 to 96 atoms): 35 to 127 s each on 16 vCPUs (AMD EPYC, Intel Xeon)."]}